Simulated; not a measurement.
{"series": "Wet etching by HF with H₃O⁺, with 3 further water molecules: Si(OSiH₃)₂R–OSiH₃", "what_changes": "the group R on the centre", "about": "These values are gathered from the members' own records, and the series may have further members that aren't given here. A pair of members is compared in the methods that have both. The methods disagree on it if two put it in opposite orders, each by more than any stated margin, and it's otherwise too close to tell if one is within that margin. Signs are counted likewise. A percentage is null where the mean size is within the margin. Agreement between methods doesn't show that they're right.", "quantities": [{"quantity": "the free-energy barrier at 25 °C, in kJ/mol, as the largest rise from the separate reactants, their complex or an intermediate", "methods_and_checks": ["Each cluster is a free molecule, whose name gives the bond that breaks after a dash, or as atoms 1 and 2 of its SMILES, and one step's rate isn't a film's etch rate. The functionals' values are def2-TZVPD single points by PySCF 2.15.1, in SMD water unless another continuum is named, on B3LYP-D4's structures, which a learned potential proposed, and with B3LYP-D4's vibrations. Any CCSD(T) is Psi4 1.11's DLPNO, with MP2's correction to the basis limit and ωB97M-V's solvation. The separate reactants are the cluster alone, and the etchant with its waters, each at 1 mol/L but for water, which is pure. Every method's barrier is along the path whose top is the lowest found by ωB97M-V, though it may start from a minimum beside that path, and every method's highest free energy is on that same path, which needn't be the lowest by the other methods. These calculations missed their check against measurements. ωB97M-V's barriers are 13 kJ/mol (17%) off on average for molecules in water, and order 49 of 53 clearly different pairs rightly, but its differences are about as far off as the measured ones are large. Against films' etch rates it's 27 kJ/mol (30%) off for Si, Ge and their compounds, and 44 (54%) too low for metals' oxides. It orders only 24 of 35 clear pairs of films rightly, and wrongly makes nitride faster than silica in dilute HF, and Ge slower than Si in H₂O₂.", "The etchant's parts start together, and the cost of bringing them together from a dilute bath is left out."]}, {"quantity": "the path's highest free energy above the separate reactants at 25 °C, in kJ/mol", "methods_and_checks": ["Each cluster is a free molecule, whose name gives the bond that breaks after a dash, or as atoms 1 and 2 of its SMILES, and one step's rate isn't a film's etch rate. The functionals' values are def2-TZVPD single points by PySCF 2.15.1, in SMD water unless another continuum is named, on B3LYP-D4's structures, which a learned potential proposed, and with B3LYP-D4's vibrations. Any CCSD(T) is Psi4 1.11's DLPNO, with MP2's correction to the basis limit and ωB97M-V's solvation. The separate reactants are the cluster alone, and the etchant with its waters, each at 1 mol/L but for water, which is pure. Every method's barrier is along the path whose top is the lowest found by ωB97M-V, though it may start from a minimum beside that path, and every method's highest free energy is on that same path, which needn't be the lowest by the other methods. These calculations missed their check against measurements. ωB97M-V's barriers are 13 kJ/mol (17%) off on average for molecules in water, and order 49 of 53 clearly different pairs rightly, but its differences are about as far off as the measured ones are large. Against films' etch rates it's 27 kJ/mol (30%) off for Si, Ge and their compounds, and 44 (54%) too low for metals' oxides. It orders only 24 of 35 clear pairs of films rightly, and wrongly makes nitride faster than silica in dilute HF, and Ge slower than Si in H₂O₂.", "The etchant's parts start together, and the cost of bringing them together from a dilute bath is left out."], "members": [{"member": "Si(OSiH₃)₂(OH)–OSiH₃", "ωB97M-V": 68.4, "PBE0-D3(BJ)": 73.9, "r²SCAN-D4": 66.9, "LC-ωPBE-D3(BJ)": 73.8, "CCSD(T)": 78.2, "ωB97M-V in C-PCM": 80.4}, {"member": "Si(OSiH₃)₂(O⁻)–OSiH₃", "ωB97M-V": -35.1, "PBE0-D3(BJ)": -26.4, "r²SCAN-D4": -31.4, "LC-ωPBE-D3(BJ)": -28.6, "ωB97M-V in C-PCM": -58.4}, {"member": "Si(OSiH₃)₂F–OSiH₃", "ωB97M-V": 63.3, "PBE0-D3(BJ)": 71.8, "r²SCAN-D4": 65.7, "LC-ωPBE-D3(BJ)": 68.9, "CCSD(T)": 76.2, "ωB97M-V in C-PCM": 82.1}, {"member": "Si(OSiH₃)₂Cl–OSiH₃", "ωB97M-V": 68.7, "PBE0-D3(BJ)": 76.9, "r²SCAN-D4": 72.5, "LC-ωPBE-D3(BJ)": 74.3, "ωB97M-V in C-PCM": 86.0}, {"member": "SiH(OSiH₃)₂–OSiH₃", "ωB97M-V": 75.0, "PBE0-D3(BJ)": 80.3, "r²SCAN-D4": 74.7, "LC-ωPBE-D3(BJ)": 78.2, "ωB97M-V in C-PCM": 85.6}, {"member": "Si(OSiH₃)₂(CH₃)–OSiH₃", "ωB97M-V": 85.3, "PBE0-D3(BJ)": 90.3, "r²SCAN-D4": 83.5, "LC-ωPBE-D3(BJ)": 89.2, "CCSD(T)": 95.8, "ωB97M-V in C-PCM": 100.0}, {"member": "Si(OSiH₃)₂(NH₂)–OSiH₃", "ωB97M-V": 1.2, "PBE0-D3(BJ)": 7.9, "r²SCAN-D4": 3.6, "LC-ωPBE-D3(BJ)": 4.0, "ωB97M-V in C-PCM": -0.6}, {"member": "Si(OSiH₃)₂(OCH₃)–OSiH₃", "ωB97M-V": 61.8, "PBE0-D3(BJ)": 70.2, "r²SCAN-D4": 61.8, "LC-ωPBE-D3(BJ)": 67.0, "ωB97M-V in C-PCM": 61.5}, {"member": "Si(OPO(OH)₂)(OSiH₃)₂–OSiH₃", "ωB97M-V": 45.6, "PBE0-D3(BJ)": 46.8, "r²SCAN-D4": 40.8, "LC-ωPBE-D3(BJ)": 49.3, "ωB97M-V in C-PCM": 51.6}, {"member": "Si(OSiH₃)₂(SiH₃)–OSiH₃", "ωB97M-V": 63.0, "PBE0-D3(BJ)": 68.6, "r²SCAN-D4": 63.4, "LC-ωPBE-D3(BJ)": 64.9, "ωB97M-V in C-PCM": 72.8}], "agreement": {"margin": 4.0, "all methods": {"on_each_member's_sign": {"agree": 9, "disagree": 0, "too_close_to_tell": 1}, "on_each_pair's_order": {"agree": 35, "disagree": 0, "too_close_to_tell": 10}}, "PBE0-D3(BJ) against ωB97M-V": {"on_each_member's_sign": {"agree": 9, "disagree": 0, "too_close_to_tell": 1}, "on_each_pair's_order": {"agree": 38, "disagree": 0, "too_close_to_tell": 7}, "mean_difference": 6.31, "mean_absolute_difference_as_percent_of_the_mean_size": 11.1, "mean_absolute_difference_in_changes_between_members_as_percent_of_their_mean_size": 6.7}, "r²SCAN-D4 against ωB97M-V": {"on_each_member's_sign": {"agree": 9, "disagree": 0, "too_close_to_tell": 1}, "on_each_pair's_order": {"agree": 38, "disagree": 0, "too_close_to_tell": 7}, "mean_difference": 0.43, "mean_absolute_difference_as_percent_of_the_mean_size": 3.7, "mean_absolute_difference_in_changes_between_members_as_percent_of_their_mean_size": 8.3}, "LC-ωPBE-D3(BJ) against ωB97M-V": {"on_each_member's_sign": {"agree": 9, "disagree": 0, "too_close_to_tell": 1}, "on_each_pair's_order": {"agree": 40, "disagree": 0, "too_close_to_tell": 5}, "mean_difference": 4.38, "mean_absolute_difference_as_percent_of_the_mean_size": 7.7, "mean_absolute_difference_in_changes_between_members_as_percent_of_their_mean_size": 4.6}, "ωB97M-V in C-PCM against ωB97M-V": {"on_each_member's_sign": {"agree": 9, "disagree": 0, "too_close_to_tell": 1}, "on_each_pair's_order": {"agree": 37, "disagree": 0, "too_close_to_tell": 8}, "mean_difference": 6.38, "mean_absolute_difference_as_percent_of_the_mean_size": 20.2, "mean_absolute_difference_in_changes_between_members_as_percent_of_their_mean_size": 34.9}, "CCSD(T) against ωB97M-V": {"on_each_member's_sign": {"agree": 3, "disagree": 0}, "on_each_pair's_order": {"agree": 2, "disagree": 0, "too_close_to_tell": 1}, "mean_difference": 11.1, "mean_absolute_difference_as_percent_of_the_mean_size": 15.3, "mean_absolute_difference_in_changes_between_members_as_percent_of_their_mean_size": 14.1}}}]}